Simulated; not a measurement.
{"step": "CH* → C* + H*", "face": "Ru(10-11)", "method": "r²SCAN+rVV10 single points in two plane-wave PAW programs, our DFT code and VASP 6.6.1 (at 600 eV, mostly on its GW or hard potentials, with real-space projectors and from a rough start in RPBE), on a saddle and the minima on its two sides, as rev-vdW-DF2 made them from a learned potential's path. They share the slab of 56 atoms, the k-mesh and the smearing. Both values are without spin, so that they can be compared. rev-vdW-DF2 found no moment at the saddle, though r²SCAN may have a lower, magnetic state. The minima needn't be the lowest states of the reactants and products, and a star marks what is adsorbed. This tests the programs, and says nothing of the functional's own error.", "bonded": {"before": "C to 4 Ru", "top": "C to 5 Ru; H to 2 Ru", "after": "C to 5 Ru; H to 1 Ru"}, "top_above_the_minimum_before_it_eV": {"our DFT code": 0.88, "VASP": 0.878, "difference": "0.002 eV, 0.2% of their mean size"}, "top_above_the_minimum_after_it_eV": {"our DFT code": 0.681, "VASP": 0.682, "difference": "0.001 eV, 0.1% of their mean size"}, "run_times": ["r²SCAN+rVV10 single point on a slab in our DFT code, with a search for lower electronic states, 3 runs (58 atoms): 191 to 321 s each on 16 vCPUs (Intel Xeon)."]}